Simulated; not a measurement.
{"material": "Pbam Ca₂SnO₄(010) on Pm-3m SrZrO₃(110)", "family": "junctions of semiconductors and insulators", "design": {"substrate": "SrZrO3 Pm-3m", "film": "Ca2SnO4", "fit": 1}, "method": "One abrupt interface between two stoichiometric slabs in vacuum, at 0 K, with the film strained to the substrate. Indices are on the axes of each space group's standard setting. Each crystal was relaxed beforehand in r²SCAN+rVV10 in VASP. The learned potential PET-MAD ranked its faces and endings, and with D3 chose the arrangement, and but for magnetic metals and some other magnets set the film's thinning and inner displacements and each slab's far face, which DFT holds as they are. r²SCAN+rVV10 in our DFT code (PAW, 480 eV, dipole correction) relaxed up to 6 Å on each side of the interface, and the same atoms of each slab alone, for up to three pairs of endings. The values are those of the pair with the highest work of separation less the cost of its two cuts, which is the potential's less what the bare slabs gain in DFT. Band edges are those of the unstrained bulk crystals in HSE06, plus any spin–orbit shift from r²SCAN in VASP, lined up by the atoms' potentials in each slab's middle, and followed to the interface along any field there.", "check_against_measurements": {"summary": "The valence offsets were compared with published measurements on 103 pairs, whatever face was measured, and the conduction offsets on 40, many of them derived from measured gaps. They were 0.91 and 0.93 eV off (root mean square). Half of the valence offsets were within 0.38 eV, but 19 missed by over 1 eV, and the worst by 3.9 eV. Sorted afterwards, those with a face that is said to be made neutral by a partly filled plane, or with a warning of a field, did no better than predicting no change, and those with a gap of over 6 eV were about 1.2 eV off. The work and the dipole are unchecked. About a fifth of the library was added after this comparison: most of its magnets, ordered alloys and semimetals, every crystal of over 24 atoms, and those with Pr, Nd or a noble gas.", "properties": {"valence offset": {"bar": "missed, with a mean error in a change of 0.92 eV, against a bar of 0.35 and 1.76 for predicting no change", "least_change_taken_as_resolved": "0.95 eV"}, "conduction offset": {"bar": "missed, with a mean error in a change of 0.70 eV, against a bar of 0.35 and 1.42 for predicting no change", "least_change_taken_as_resolved": "0.95 eV"}}}, "warnings": ["Nothing tests how far the two crystals would react in time, or whether this interface could be grown. Other faces, endings or oxygen contents can give very different values."], "caution": "Some of these results are doubtful; see the notes after them.", "substrate": {"formula": "SrZrO3", "space_group": "Pm-3m", "lattice_lengths_A": [4.14, 4.14, 4.14], "face": "(110)", "cells_in_the_ending": 1, "outer_planes_before_relaxing": "O, SrZrO at 1.5 Å, O₂ at 2.9 Å (the cut goes through a plane of O₂, and leaves it partly filled, with O)", "on_the_relaxed_bare_face": "each element's outermost atom lies at a depth of 0.0 Å for O, 0.9 Å for Sr and 0.9 Å for Zr", "hse06_gap_eV": 4.85, "r2scan_rvv10_gap_without_spin_orbit_coupling_eV": 3.9, "spin_orbit_coupling_included": true, "bare_ionisation_energy_eV": 7.03, "bare_electron_affinity_eV": 2.18}, "film": {"formula": "Ca2SnO4", "space_group": "Pbam", "lattice_lengths_A": [5.748, 9.68, 3.268], "face": "(010)", "cells_in_the_ending": 1, "outer_planes_before_relaxing": "O, Sn at 0.5 Å, O at 1.0 Å, CaO at 2.3 Å", "on_the_relaxed_bare_face": "each element's outermost atom lies at a depth of 0.0 Å for O, 0.6 Å for Sn and 2.2 Å for Ca", "note": "The lattice lengths are the unstrained crystal's, and the bare levels the strained film's.", "hse06_gap_eV": 4.47, "r2scan_rvv10_gap_without_spin_orbit_coupling_eV": 3.46, "spin_orbit_coupling_included": true, "bare_ionisation_energy_eV": 8.06, "bare_electron_affinity_eV": 3.59}, "fit": "4 cells of Ca₂SnO₄(010) on 3 of SrZrO₃(110), with [100] along [1-10], in 72.7 Å² and 217 atoms; the film is strained by +1.9% and −5.0% in the plane and +1.6% along its normal", "values": {"valence_offset_eV": -0.28, "conduction_offset_eV": -0.65, "work_of_separation_J_per_m2": 1.9, "shortest_distance_across_A": 2.04, "interface_dipole_eV": 0.75, "alignment": "staggered (type II), with the lower conduction edge in Ca₂SnO₄ and the higher valence edge in SrZrO₃"}, "standard_errors": {}, "definitions": {"valence_offset_eV": "The film's valence edge less the substrate's.", "conduction_offset_eV": "The film's conduction edge less the substrate's.", "work_of_separation_J_per_m2": "The energy to part the interface into two relaxed slabs, with the film still strained.", "shortest_distance_across_A": "The shortest distance between an atom of the substrate and one of the film.", "interface_dipole_eV": "How far joining raises the film's levels against the substrate's, from where a common vacuum level puts them."}, "search": ["the learned potential PET-MAD, with D3's dispersion, relaxed 48 placings of 3 pairs of endings, and has a work of separation of 1.86 J/m² for this one", "SrZrO₃ ends, before relaxing and in one cell of its face, in O, SrZrO at 1.5 Å, O₂ at 2.9 Å (the cut goes through a plane of O₂, and leaves it partly filled, with O)", "Ca₂SnO₄ ends, before relaxing and in one cell of its face, in O, Sn at 0.5 Å, O at 1.0 Å, CaO at 2.3 Å"], "other_endings": ["in the same DFT with Ca₂SnO₄ ending in CaO, O at 1.4 Å, Sn at 1.9 Å, O at 2.3 Å, which ranks 0.22 J/m² behind: valence offset −0.25 eV, conduction offset −0.62 eV, dipole −1.20 eV and work of separation 1.97 J/m², with a bare ionisation energy of 6.08 eV for Ca₂SnO₄ and Ca–O nearest across (its joined cell's furthest atom, of O, moved 0.81 Å)", "in the same DFT with Ca₂SnO₄ ending in CaO, CaO at 1.3 Å, O at 2.6 Å, which ranks 0.27 J/m² behind: valence offset −0.04 eV, conduction offset −0.42 eV, dipole −1.08 eV and work of separation 1.62 J/m², with a bare ionisation energy of 6.00 eV for Ca₂SnO₄ and Ca–O nearest across (its joined cell's furthest atom, of O, moved 0.78 Å)"], "bonding": "shortest distance across 2.04 Å (Sn–O, the film's atom first); contacts within 1.17 times their covalent radii and 0.7 Å of both atoms' shortest: Sn–O 5.5 per nm² at 2.04–2.14 Å, O–Zr 2.8 per nm² at 2.43 Å, O–Sr 5.5 per nm² at 2.54–2.83 Å", "structure": {"cell_A": [[0.0, 5.855, 0.0], [-12.419, 0.0, 0.0], [0.0, 0.0, 51.84]], "symbols": "O Sr Zr O O O Sr Zr O O O Sr Zr O O O Sr Zr O O O Sr Zr O O O Sr Zr O O O Sr Zr O O O Sr Zr O O O Sr Zr O O O Sr Zr O O O Sr Zr O O O Sr Zr O O O Sr Zr O O O Sr Zr O O O Sr Zr O O O Sr Zr O O O Sr Zr O O O Sr Zr O O O Sr Zr O O O Sr Zr O O O Sr Zr O O Ca O O Ca O Sn O Ca O O Ca O Sn O Ca O O Ca O Sn O Ca O O Ca O Sn O Ca O O Ca O Sn O Ca O O Ca O Sn O Ca O O Ca O Sn O Ca O O Ca O Sn O Ca O O Ca O Sn O Ca O O Ca O Sn O Ca O O Ca O Sn O Ca O O Ca O Sn O Ca O O Ca O Sn O Ca O O Ca O Sn O Ca O O Ca O Sn O Ca O O Ca O Sn O", "substrate_atoms": 105, "positions_from_the_learned_potential_A": [[-6.21, 4.83, 6.54], [-8.28, 0.12, 7.39], [-6.21, 3.13, 7.45], [-8.28, 2.68, 7.25], [-6.21, 1.16, 8.61], [-6.21, 4.01, 9.21], [-8.28, 3.08, 10.49], [-6.21, 0.03, 10.29], [-8.28, 5.76, 10.33], [-6.21, 4.39, 11.8], [-6.21, 1.46, 11.8], [-8.28, 0.0, 13.27], [-6.21, 2.93, 13.27], [-8.28, 2.93, 13.27], [-6.21, 1.46, 14.73], [-6.21, 4.39, 14.73], [-8.28, 2.93, 16.19], [-6.21, 0.0, 16.19], [-8.28, 0.0, 16.19], [-6.21, 4.39, 17.66], [-6.21, 1.46, 17.66], [-8.28, 0.0, 19.12], [-6.21, 2.93, 19.12], [-8.28, 2.93, 19.12], [-6.21, 1.46, 20.58], [-6.21, 4.39, 20.58], [-8.33, 3.07, 21.82], [-6.21, 5.83, 22.11], [-8.31, 5.81, 22.02], [-6.21, 3.88, 23.01], [-6.21, 0.78, 24.02], [-8.13, 0.16, 25.53], [-6.21, 2.81, 24.59], [-8.31, 2.51, 24.3], [-6.21, 4.32, 25.93], [-2.07, 4.83, 6.54], [-4.14, 0.12, 7.39], [-2.07, 3.13, 7.45], [-4.14, 2.68, 7.25], [-2.07, 1.16, 8.61], [-2.07, 4.01, 9.21], [-4.14, 3.08, 10.49], [-2.07, 0.03, 10.29], [-4.14, 5.76, 10.33], [-2.07, 4.39, 11.8], [-2.07, 1.46, 11.8], [-4.14, 0.0, 13.27], [-2.07, 2.93, 13.27], [-4.14, 2.93, 13.27], [-2.07, 1.46, 14.73], [-2.07, 4.39, 14.73], [-4.14, 2.93, 16.19], [-2.07, 0.0, 16.19], [-4.14, 0.0, 16.19], [-2.07, 4.39, 17.66], [-2.07, 1.46, 17.66], [-4.14, 0.0, 19.12], [-2.07, 2.93, 19.12], [-4.14, 2.93, 19.12], [-2.07, 1.46, 20.58], [-2.07, 4.39, 20.58], [-4.09, 3.08, 21.82], [-2.01, 5.84, 22.11], [-4.11, 5.81, 22.02], [-1.84, 3.98, 23.14], [-1.68, 1.0, 23.9], [-4.3, 0.16, 25.53], [-2.12, 2.87, 24.74], [-4.11, 2.5, 24.3], [-2.76, 4.3, 25.98], [-10.34, 4.83, 6.54], [-12.42, 0.12, 7.39], [-10.35, 3.13, 7.45], [-12.42, 2.68, 7.25], [-10.35, 1.16, 8.61], [-10.35, 4.01, 9.21], [-0.0, 3.08, 10.49], [-10.35, 0.03, 10.29], [-12.42, 5.76, 10.33], [-10.35, 4.39, 11.8], [-10.35, 1.46, 11.8], [0.0, 0.0, 13.27], [-10.35, 2.93, 13.27], [0.0, 2.93, 13.27], [-10.35, 1.46, 14.73], [-10.35, 4.39, 14.73], [0.0, 2.93, 16.19], [-10.35, 0.0, 16.19], [0.0, 0.0, 16.19], [-10.35, 4.39, 17.66], [-10.35, 1.46, 17.66], [0.0, 0.0, 19.12], [-10.35, 2.93, 19.12], [0.0, 2.93, 19.12], [-10.35, 1.46, 20.58], [-10.35, 4.39, 20.58], [-0.0, 2.99, 21.74], [-10.41, 5.84, 22.11], [-0.0, 5.85, 21.7], [-10.58, 3.98, 23.14], [-10.73, 1.0, 23.9], [-12.42, 0.04, 25.49], [-10.3, 2.87, 24.73], [-0.0, 3.4, 25.43], [-9.66, 4.3, 25.98], [-4.66, 5.36, 45.3], [-6.21, 3.84, 45.3], [-6.21, 0.93, 44.3], [-4.66, 2.69, 44.15], [-4.66, 4.73, 42.81], [-6.21, 0.22, 42.37], [-4.66, 1.56, 41.9], [-4.66, 3.56, 40.6], [-6.21, 5.3, 40.49], [-6.21, 2.37, 39.35], [-4.66, 0.64, 39.24], [-4.66, 4.51, 37.93], [-6.21, 3.16, 37.46], [-4.66, 1.81, 36.98], [-4.66, 5.68, 35.68], [-6.21, 3.95, 35.57], [-6.21, 1.02, 34.43], [-4.66, 2.76, 34.32], [-4.66, 4.74, 33.02], [-6.21, 0.23, 32.54], [-4.66, 1.58, 32.07], [-4.64, 3.61, 30.83], [-6.21, 5.33, 30.66], [-6.21, 2.47, 29.59], [-4.67, 0.72, 29.45], [-4.6, 4.62, 28.25], [-6.21, 3.4, 27.78], [-4.73, 2.05, 27.14], [-7.76, 5.36, 45.3], [-9.32, 3.84, 45.3], [-9.32, 0.93, 44.3], [-7.76, 2.69, 44.15], [-7.77, 4.73, 42.81], [-9.32, 0.22, 42.37], [-7.76, 1.56, 41.9], [-7.76, 3.56, 40.6], [-9.32, 5.3, 40.49], [-9.32, 2.37, 39.35], [-7.76, 0.64, 39.24], [-7.76, 4.51, 37.93], [-9.32, 3.16, 37.46], [-7.76, 1.81, 36.98], [-7.76, 5.68, 35.68], [-9.32, 3.95, 35.57], [-9.32, 1.02, 34.43], [-7.76, 2.76, 34.32], [-7.76, 4.74, 33.02], [-9.32, 0.23, 32.54], [-7.77, 1.58, 32.07], [-7.78, 3.61, 30.83], [-9.33, 5.3, 30.66], [-9.33, 2.36, 29.52], [-7.75, 0.72, 29.45], [-7.82, 4.61, 28.25], [-9.31, 3.29, 27.73], [-7.7, 2.05, 27.14], [-10.87, 5.36, 45.3], [-0.0, 3.84, 45.3], [-0.0, 0.93, 44.3], [-10.87, 2.69, 44.15], [-10.87, 4.73, 42.81], [-0.0, 0.22, 42.37], [-10.87, 1.56, 41.9], [-10.87, 3.56, 40.6], [-0.0, 5.3, 40.49], [-0.0, 2.37, 39.35], [-10.87, 0.64, 39.24], [-10.87, 4.51, 37.93], [-0.0, 3.16, 37.46], [-10.87, 1.81, 36.98], [-10.87, 5.68, 35.68], [-0.0, 3.95, 35.57], [-0.0, 1.02, 34.43], [-10.87, 2.76, 34.32], [-10.87, 4.74, 33.02], [-0.0, 0.23, 32.54], [-10.87, 1.59, 32.07], [-10.9, 3.53, 30.74], [-0.0, 5.29, 30.67], [-0.0, 2.18, 29.39], [-10.85, 0.55, 29.35], [-11.0, 4.36, 28.28], [-0.0, 3.06, 27.55], [-10.74, 1.86, 26.9], [-1.55, 5.36, 45.3], [-3.11, 3.84, 45.3], [-3.11, 0.93, 44.3], [-1.55, 2.69, 44.15], [-1.56, 4.73, 42.81], [-3.11, 0.22, 42.37], [-1.56, 1.56, 41.9], [-1.55, 3.56, 40.6], [-3.11, 5.3, 40.49], [-3.11, 2.37, 39.35], [-1.55, 0.64, 39.24], [-1.55, 4.51, 37.93], [-3.11, 3.16, 37.46], [-1.55, 1.81, 36.98], [-1.55, 5.68, 35.68], [-3.11, 3.95, 35.57], [-3.11, 1.02, 34.43], [-1.55, 2.76, 34.32], [-1.55, 4.74, 33.02], [-3.11, 0.23, 32.54], [-1.55, 1.58, 32.08], [-1.52, 3.53, 30.74], [-3.1, 5.3, 30.66], [-3.09, 2.36, 29.52], [-1.58, 0.55, 29.35], [-1.43, 4.36, 28.28], [-3.11, 3.29, 27.73], [-1.68, 1.86, 26.9]], "relaxed_positions_A": [[-6.21, 4.83, 6.54], [-8.28, 0.12, 7.39], [-6.21, 3.13, 7.45], [-8.28, 2.68, 7.25], [-6.21, 1.16, 8.61], [-6.21, 4.01, 9.21], [-8.28, 3.08, 10.49], [-6.21, 0.03, 10.29], [-8.28, 5.76, 10.33], [-6.21, 4.39, 11.8], [-6.21, 1.46, 11.8], [-8.28, 0.0, 13.27], [-6.21, 2.93, 13.27], [-8.28, 2.93, 13.27], [-6.21, 1.46, 14.73], [-6.21, 4.39, 14.73], [-8.28, 2.93, 16.19], [-6.21, 0.0, 16.19], [-8.28, 0.0, 16.19], [-6.21, 4.39, 17.66], [-6.21, 1.46, 17.66], [-8.28, 0.0, 19.12], [-6.21, 2.93, 19.12], [-8.28, 2.93, 19.12], [-6.21, 1.46, 20.58], [-6.21, 4.39, 20.58], [-8.33, 3.07, 21.82], [-6.21, 5.83, 22.1], [-8.31, 5.82, 22.02], [-6.21, 3.9, 23.02], [-6.21, 0.79, 24.01], [-8.14, 0.16, 25.47], [-6.21, 2.82, 24.6], [-8.31, 2.52, 24.29], [-6.21, 4.33, 25.93], [-2.07, 4.83, 6.54], [-4.14, 0.12, 7.39], [-2.07, 3.13, 7.45], [-4.14, 2.68, 7.25], [-2.07, 1.16, 8.61], [-2.07, 4.01, 9.21], [-4.14, 3.08, 10.49], [-2.07, 0.03, 10.29], [-4.14, 5.76, 10.33], [-2.07, 4.39, 11.8], [-2.07, 1.46, 11.8], [-4.14, 0.0, 13.27], [-2.07, 2.93, 13.27], [-4.14, 2.93, 13.27], [-2.07, 1.46, 14.73], [-2.07, 4.39, 14.73], [-4.14, 2.93, 16.19], [-2.07, 0.0, 16.19], [-4.14, 0.0, 16.19], [-2.07, 4.39, 17.66], [-2.07, 1.46, 17.66], [-4.14, 0.0, 19.12], [-2.07, 2.93, 19.12], [-4.14, 2.93, 19.12], [-2.07, 1.46, 20.58], [-2.07, 4.39, 20.58], [-4.09, 3.07, 21.82], [-2.01, 5.83, 22.11], [-4.11, 5.82, 22.02], [-1.82, 3.97, 23.14], [-1.7, 0.99, 23.92], [-4.28, 0.16, 25.48], [-2.12, 2.87, 24.73], [-4.11, 2.52, 24.29], [-2.77, 4.3, 25.99], [-10.34, 4.83, 6.54], [-12.42, 0.12, 7.39], [-10.35, 3.13, 7.45], [-12.42, 2.68, 7.25], [-10.35, 1.16, 8.61], [-10.35, 4.01, 9.21], [-0.0, 3.08, 10.49], [-10.35, 0.03, 10.29], [-12.42, 5.76, 10.33], [-10.35, 4.39, 11.8], [-10.35, 1.46, 11.8], [0.0, 0.0, 13.27], [-10.35, 2.93, 13.27], [0.0, 2.93, 13.27], [-10.35, 1.46, 14.73], [-10.35, 4.39, 14.73], [0.0, 2.93, 16.19], [-10.35, 0.0, 16.19], [0.0, 0.0, 16.19], [-10.35, 4.39, 17.66], [-10.35, 1.46, 17.66], [0.0, 0.0, 19.12], [-10.35, 2.93, 19.12], [0.0, 2.93, 19.12], [-10.35, 1.46, 20.58], [-10.35, 4.39, 20.58], [-0.0, 2.96, 21.74], [-10.41, 5.83, 22.11], [-0.0, 5.9, 21.71], [-10.6, 3.97, 23.14], [-10.72, 0.99, 23.92], [-12.42, 0.04, 25.5], [-10.3, 2.87, 24.73], [-0.0, 3.41, 25.44], [-9.66, 4.3, 25.99], [-4.66, 5.35, 45.31], [-6.21, 3.83, 45.31], [-6.21, 0.92, 44.3], [-4.66, 2.68, 44.15], [-4.66, 4.71, 42.82], [-6.21, 0.21, 42.38], [-4.66, 1.55, 41.9], [-4.66, 3.55, 40.61], [-6.21, 5.29, 40.49], [-6.21, 2.36, 39.36], [-4.66, 0.62, 39.24], [-4.66, 4.49, 37.94], [-6.21, 3.15, 37.47], [-4.66, 1.8, 36.99], [-4.66, 5.67, 35.69], [-6.21, 3.93, 35.58], [-6.21, 1.01, 34.44], [-4.66, 2.74, 34.33], [-4.66, 4.73, 33.02], [-6.21, 0.22, 32.55], [-4.66, 1.56, 32.07], [-4.64, 3.59, 30.82], [-6.21, 5.31, 30.67], [-6.21, 2.44, 29.58], [-4.67, 0.69, 29.45], [-4.61, 4.58, 28.27], [-6.21, 3.38, 27.77], [-4.72, 2.04, 27.12], [-7.76, 5.35, 45.31], [-9.32, 3.83, 45.31], [-9.32, 0.92, 44.3], [-7.76, 2.68, 44.15], [-7.76, 4.71, 42.82], [-9.32, 0.21, 42.38], [-7.76, 1.55, 41.9], [-7.76, 3.55, 40.61], [-9.32, 5.29, 40.49], [-9.32, 2.36, 39.36], [-7.76, 0.62, 39.24], [-7.76, 4.49, 37.94], [-9.32, 3.15, 37.47], [-7.76, 1.8, 36.99], [-7.76, 5.67, 35.69], [-9.32, 3.93, 35.58], [-9.32, 1.01, 34.44], [-7.76, 2.74, 34.33], [-7.76, 4.73, 33.02], [-9.32, 0.22, 32.55], [-7.77, 1.56, 32.07], [-7.78, 3.59, 30.82], [-9.33, 5.29, 30.67], [-9.33, 2.34, 29.52], [-7.75, 0.69, 29.45], [-7.82, 4.58, 28.27], [-9.31, 3.28, 27.72], [-7.7, 2.04, 27.13], [-10.87, 5.35, 45.31], [-0.0, 3.83, 45.31], [-0.0, 0.92, 44.3], [-10.87, 2.68, 44.15], [-10.87, 4.71, 42.82], [-0.0, 0.21, 42.38], [-10.87, 1.55, 41.9], [-10.87, 3.55, 40.61], [-0.0, 5.29, 40.49], [-0.0, 2.36, 39.36], [-10.87, 0.62, 39.24], [-10.87, 4.49, 37.94], [-0.0, 3.15, 37.47], [-10.87, 1.8, 36.99], [-10.87, 5.67, 35.69], [-0.0, 3.93, 35.58], [-0.0, 1.01, 34.44], [-10.87, 2.74, 34.33], [-10.87, 4.73, 33.02], [-0.0, 0.22, 32.55], [-10.87, 1.57, 32.08], [-10.9, 3.51, 30.73], [-0.0, 5.27, 30.68], [-0.0, 2.17, 29.39], [-10.85, 0.53, 29.36], [-11.0, 4.34, 28.28], [-0.0, 3.05, 27.55], [-10.75, 1.85, 26.89], [-1.55, 5.35, 45.31], [-3.11, 3.83, 45.31], [-3.11, 0.92, 44.3], [-1.55, 2.68, 44.15], [-1.56, 4.71, 42.82], [-3.11, 0.21, 42.38], [-1.55, 1.55, 41.9], [-1.55, 3.55, 40.61], [-3.11, 5.29, 40.49], [-3.11, 2.36, 39.36], [-1.55, 0.62, 39.24], [-1.55, 4.49, 37.94], [-3.11, 3.15, 37.47], [-1.55, 1.8, 36.99], [-1.55, 5.67, 35.69], [-3.11, 3.93, 35.58], [-3.11, 1.01, 34.44], [-1.55, 2.74, 34.33], [-1.55, 4.73, 33.02], [-3.11, 0.22, 32.55], [-1.55, 1.57, 32.08], [-1.52, 3.51, 30.73], [-3.09, 5.29, 30.67], [-3.09, 2.34, 29.52], [-1.57, 0.53, 29.36], [-1.42, 4.34, 28.28], [-3.11, 3.28, 27.72], [-1.67, 1.85, 26.89]], "largest_force_eV_per_A": 0.018}, "notes_on_the_results": {"warnings": ["SrZrO₃'s bare levels, and so the dipole, are those of its partly filled plane, and may be far from a real surface's. So may the line-up, where the crystals hardly bond.", "In the joined cell, through much of the slab of SrZrO₃, some distances between neighbours have changed by about 0.3 Å beyond any strain, so it may no longer have the structure that is named."]}, "run_times": ["structure search with the learned potential PET-MAD and D3 (217 atoms): 829 s on 16 vCPUs (AMD EPYC).", "r²SCAN+rVV10 potentials and edges of a bulk crystal in our DFT code, 2 runs (5 to 14 atoms): 4 to 17 s each on 16 vCPUs (AMD EPYC, Intel Xeon).", "HSE06 band edges of a bulk crystal in our DFT code, 2 runs (5 to 14 atoms): 7 to 13 s each on 16 vCPUs (AMD EPYC).", "r²SCAN+rVV10 relaxation of a slab in our DFT code, 7 runs (105 to 217 atoms): 74 to 1,308 s each on 16 vCPUs (AMD EPYC, Intel Xeon).", "r²SCAN+rVV10 single point of a slab in our DFT code, 7 runs (105 to 217 atoms): 53 to 394 s each on 16 vCPUs (AMD EPYC, Intel Xeon)."]}